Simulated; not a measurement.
{"material": "P4₂/mmc PtS(110) on I-42d AgInTe₂(110)", "family": "junctions of semiconductors and insulators", "design": {"substrate": "AgInTe2", "film": "PtS", "fit": 1}, "method": "One abrupt interface between two stoichiometric slabs in vacuum, at 0 K, with the film strained to the substrate. Indices are on the axes of each space group's standard setting. Each crystal was relaxed beforehand in r²SCAN+rVV10 in VASP. The learned potential PET-MAD ranked its faces and endings, and with D3 chose the arrangement, and but for magnetic metals and some other magnets set the film's thinning and inner displacements and each slab's far face, which DFT holds as they are. r²SCAN+rVV10 in our DFT code (PAW, 480 eV, dipole correction) relaxed up to 6 Å on each side of the interface, and the same atoms of each slab alone, for up to three pairs of endings. The values are those of the pair with the highest work of separation less the cost of its two cuts, which is the potential's less what the bare slabs gain in DFT. Band edges are those of the unstrained bulk crystals in HSE06, plus any spin–orbit shift from r²SCAN in VASP, lined up by the atoms' potentials in each slab's middle, and followed to the interface along any field there.", "check_against_measurements": {"summary": "The valence offsets were compared with published measurements on 103 pairs, whatever face was measured, and the conduction offsets on 40, many of them derived from measured gaps. They were 0.91 and 0.93 eV off (root mean square). Half of the valence offsets were within 0.38 eV, but 19 missed by over 1 eV, and the worst by 3.9 eV. Sorted afterwards, those with a face that is said to be made neutral by a partly filled plane, or with a warning of a field, did no better than predicting no change, and those with a gap of over 6 eV were about 1.2 eV off. The work and the dipole are unchecked. About a fifth of the library was added after this comparison: most of its magnets, ordered alloys and semimetals, every crystal of over 24 atoms, and those with Pr, Nd or a noble gas.", "properties": {"valence offset": {"bar": "missed, with a mean error in a change of 0.92 eV, against a bar of 0.35 and 1.76 for predicting no change", "least_change_taken_as_resolved": "0.95 eV"}, "conduction offset": {"bar": "missed, with a mean error in a change of 0.70 eV, against a bar of 0.35 and 1.42 for predicting no change", "least_change_taken_as_resolved": "0.95 eV"}}}, "known_limit": "Our DFT code often warns that a k-mesh, which is shifted off Γ, lacks the crystal's symmetry. For 107 bulk crystals with that warning, the HSE06 gaps were within 0.1 eV of VASP's. Its effect on the slabs is untested.", "warnings": ["Nothing tests how far the two crystals would react in time, or whether this interface could be grown. Other faces, endings or oxygen contents can give very different values."], "caution": "Some of these results are doubtful; see the notes after them.", "substrate": {"formula": "AgInTe2", "space_group": "I-42d", "lattice_lengths_A": [6.496, 6.496, 12.691], "face": "(110)", "cells_in_the_ending": 1, "outer_planes_before_relaxing": "AgInTe₂, AgInTe₂ at 2.3 Å", "on_the_relaxed_bare_face": "each element's outermost atom lies at a depth of 0.0 Å for Te, 1.1 Å for In and 1.2 Å for Ag", "hse06_gap_eV": 0.8, "r2scan_rvv10_gap_without_spin_orbit_coupling_eV": 0.55, "spin_orbit_coupling_included": true, "bare_ionisation_energy_eV": 5.24, "bare_electron_affinity_eV": 4.44}, "film": {"formula": "PtS", "space_group": "P4_2/mmc", "lattice_lengths_A": [3.476, 3.476, 6.121], "face": "(110)", "cells_in_the_ending": 1, "outer_planes_before_relaxing": "Pt, S₂ at 1.2 Å, Pt₂ at 2.5 Å (the cut goes through a plane of Pt₂, and leaves it partly filled, with Pt)", "on_the_relaxed_bare_face": "each element's outermost atom lies at a depth of 0.0 Å for Pt and 0.0 Å for S", "note": "The lattice lengths are the unstrained crystal's, and the bare levels the strained film's.", "hse06_gap_eV": 1.57, "r2scan_rvv10_gap_without_spin_orbit_coupling_eV": 0.8, "spin_orbit_coupling_included": true, "bare_ionisation_energy_eV": 6.25, "bare_electron_affinity_eV": 4.68}, "fit": "4 cells of PtS(110) on 2 of AgInTe₂(110), with [1-11] along [1-11], in 116.6 Å² and 224 atoms; the film is strained by +0.4% and −3.5% in the plane and +2.9% along its normal", "values": {"valence_offset_eV": -0.53, "conduction_offset_eV": 0.24, "work_of_separation_J_per_m2": 0.81, "shortest_distance_across_A": 2.51, "interface_dipole_eV": 0.48, "alignment": "straddling (type I), with the lower conduction edge in AgInTe₂ and the higher valence edge in AgInTe₂"}, "standard_errors": {}, "definitions": {"valence_offset_eV": "The film's valence edge less the substrate's.", "conduction_offset_eV": "The film's conduction edge less the substrate's.", "work_of_separation_J_per_m2": "The energy to part the interface into two relaxed slabs, with the film still strained.", "shortest_distance_across_A": "The shortest distance between an atom of the substrate and one of the film.", "interface_dipole_eV": "How far joining raises the film's levels against the substrate's, from where a common vacuum level puts them."}, "search": ["the learned potential PET-MAD, with D3's dispersion, relaxed 32 placings, and has a work of separation of 0.87 J/m² for this one", "AgInTe₂ ends, before relaxing and in one cell of its face, in AgInTe₂, AgInTe₂ at 2.3 Å", "PtS ends, before relaxing and in one cell of its face, in Pt, S₂ at 1.2 Å, Pt₂ at 2.5 Å (the cut goes through a plane of Pt₂, and leaves it partly filled, with Pt)"], "other_endings": [], "bonding": "shortest distance across 2.51 Å (S–Ag, the film's atom first); contacts within 1.17 times their covalent radii and 0.7 Å of both atoms' shortest: S–Ag 2.6 per nm² at 2.51–2.62 Å, Pt–Te 3.4 per nm² at 2.54–2.64 Å, Pt–In 2.6 per nm² at 2.69–2.85 Å, S–In 0.9 per nm² at 2.69 Å, Pt–Ag 1.7 per nm² at 2.93–3.00 Å", "structure": {"cell_A": [[7.834, 0.0, 0.0], [2.941, 14.884, 0.0], [0.0, 0.0, 57.6]], "symbols": "Te Ag In Te Te Ag In Te Te Ag In Te Te Ag In Te Te Ag In Te Te Ag In Te Te Ag In Te Te Ag In Te Te Ag In Te Te Ag In Te Te Ag In Te Te Ag In Te Te Ag In Te Te Ag In Te Te Ag In Te Te Ag In Te Te Ag In Te Te Ag In Te Te Ag In Te Te Ag In Te Pt S S Pt Pt S S Pt Pt S S Pt Pt S S Pt Pt S S Pt Pt S S Pt Pt S S Pt Pt S S Pt Pt S S Pt Pt S S Pt Pt S S Pt Pt S S Pt Pt S S Pt Pt S S Pt Pt S S Pt Pt S S Pt Pt S S Pt Pt S S Pt Pt S S Pt Pt S S Pt Pt S S Pt Pt S S Pt Pt S S Pt Pt S S Pt Pt S S Pt Pt S S Pt Pt S S Pt Pt S S Pt Pt S S Pt Pt S S Pt Pt S S Pt Pt S S Pt Pt S S Pt Pt S S Pt Pt S S Pt Pt S S Pt", "substrate_atoms": 80, "positions_from_the_learned_potential_A": [[3.86, 2.85, 7.24], [8.75, 7.6, 7.99], [6.21, 4.16, 7.94], [6.59, 6.55, 6.74], [2.86, 6.51, 9.57], [3.22, 14.59, 9.26], [2.59, 3.72, 9.56], [7.85, 2.61, 9.57], [6.66, 6.5, 11.8], [6.61, 3.72, 11.82], [3.92, 0.0, 11.82], [3.99, 2.81, 11.84], [7.91, 2.81, 14.09], [2.69, 3.72, 14.11], [0.0, 0.0, 14.11], [2.74, 6.5, 14.13], [3.97, 2.77, 16.39], [3.92, 0.0, 16.41], [6.61, 3.72, 16.41], [6.68, 6.53, 16.43], [2.77, 6.53, 18.69], [0.0, 0.0, 18.71], [2.69, 3.72, 18.71], [7.88, 2.77, 18.73], [6.66, 6.5, 20.98], [6.61, 3.72, 21.0], [3.92, 0.0, 21.0], [3.99, 2.81, 21.02], [7.91, 2.81, 23.28], [2.69, 3.72, 23.3], [0.0, 0.0, 23.3], [2.74, 6.5, 23.32], [3.68, 3.14, 25.82], [3.55, 0.51, 25.06], [6.37, 3.61, 25.52], [6.98, 6.38, 25.39], [3.64, 6.55, 27.45], [6.87, 0.52, 28.76], [2.46, 4.78, 29.26], [8.06, 2.63, 27.53], [9.25, 10.29, 7.24], [3.36, 0.16, 7.99], [3.77, 11.6, 7.94], [4.14, 13.99, 6.74], [8.25, 13.95, 9.57], [5.67, 7.15, 9.26], [7.97, 11.16, 9.56], [5.4, 10.05, 9.57], [4.21, 13.94, 11.8], [4.16, 11.16, 11.82], [9.3, 7.44, 11.82], [9.38, 10.25, 11.84], [5.46, 10.25, 14.09], [8.08, 11.16, 14.11], [5.39, 7.44, 14.11], [8.13, 13.94, 14.13], [9.35, 10.22, 16.39], [9.3, 7.44, 16.41], [4.16, 11.16, 16.41], [4.24, 13.97, 16.43], [8.15, 13.97, 18.69], [5.39, 7.44, 18.71], [8.08, 11.16, 18.71], [5.44, 10.22, 18.73], [4.21, 13.94, 20.98], [4.16, 11.16, 21.0], [9.3, 7.44, 21.0], [9.38, 10.25, 21.02], [5.46, 10.25, 23.28], [8.08, 11.16, 23.3], [5.39, 7.44, 23.3], [8.13, 13.94, 23.32], [9.35, 10.31, 25.67], [1.67, 7.52, 25.78], [4.14, 11.25, 25.56], [4.08, 14.05, 25.74], [7.56, 14.55, 27.55], [6.52, 6.87, 28.1], [7.89, 11.72, 27.7], [5.84, 9.72, 27.25], [5.33, 2.26, 50.86], [0.76, 0.74, 50.65], [3.13, 2.57, 50.74], [6.69, 0.65, 49.3], [7.32, 4.49, 49.38], [6.99, 2.6, 48.04], [1.47, 4.42, 48.13], [5.01, 2.59, 46.86], [1.09, 2.59, 46.81], [0.74, 0.71, 45.53], [3.06, 2.57, 45.62], [6.61, 0.71, 44.31], [7.34, 4.44, 44.3], [6.98, 2.57, 43.0], [1.47, 4.43, 43.09], [5.02, 2.57, 41.78], [1.1, 2.58, 41.77], [0.74, 0.71, 40.47], [3.06, 2.57, 40.56], [6.61, 0.71, 39.25], [7.34, 4.44, 39.24], [6.98, 2.57, 37.94], [1.47, 4.43, 38.03], [5.02, 2.57, 36.72], [1.1, 2.58, 36.71], [0.74, 0.71, 35.41], [3.06, 2.57, 35.5], [6.62, 0.72, 34.17], [7.34, 4.45, 34.15], [7.0, 2.58, 32.85], [1.47, 4.48, 32.92], [5.05, 2.61, 31.59], [1.17, 2.54, 31.67], [0.91, 0.6, 30.45], [3.12, 2.46, 30.38], [7.63, 4.47, 29.28], [2.14, 5.98, 50.86], [5.41, 4.46, 50.65], [7.78, 6.29, 50.74], [3.51, 4.37, 49.3], [4.14, 8.21, 49.38], [3.81, 6.32, 48.04], [6.12, 8.14, 48.13], [1.83, 6.31, 46.86], [5.74, 6.31, 46.81], [5.39, 4.43, 45.53], [7.71, 6.29, 45.62], [3.43, 4.43, 44.31], [4.16, 8.16, 44.3], [3.8, 6.29, 43.0], [6.12, 8.15, 43.09], [1.84, 6.29, 41.78], [5.75, 6.3, 41.77], [5.39, 4.43, 40.47], [7.71, 6.29, 40.56], [3.43, 4.43, 39.25], [4.16, 8.16, 39.24], [3.8, 6.29, 37.94], [6.12, 8.15, 38.03], [1.84, 6.29, 36.72], [5.75, 6.3, 36.71], [5.39, 4.43, 35.41], [7.71, 6.29, 35.5], [3.4, 4.46, 34.19], [4.13, 8.18, 34.14], [3.79, 6.29, 32.86], [6.11, 8.15, 32.98], [1.86, 6.37, 31.58], [5.77, 6.25, 31.7], [5.41, 4.46, 30.27], [7.66, 6.45, 30.44], [4.2, 8.6, 29.0], [6.8, 9.7, 50.86], [2.23, 8.18, 50.65], [4.6, 10.01, 50.74], [8.16, 8.09, 49.3], [8.79, 11.94, 49.38], [8.46, 10.04, 48.04], [2.94, 11.86, 48.13], [6.48, 10.03, 46.86], [2.56, 10.03, 46.81], [2.21, 8.15, 45.53], [4.53, 10.02, 45.62], [8.08, 8.15, 44.31], [8.81, 11.88, 44.3], [8.45, 10.01, 43.0], [2.94, 11.88, 43.09], [6.49, 10.02, 41.78], [2.57, 10.02, 41.77], [2.21, 8.15, 40.47], [4.53, 10.02, 40.56], [8.08, 8.15, 39.25], [8.81, 11.88, 39.24], [8.45, 10.01, 37.94], [2.94, 11.88, 38.03], [6.49, 10.02, 36.72], [2.57, 10.02, 36.71], [2.21, 8.15, 35.41], [4.53, 10.02, 35.5], [8.05, 8.16, 34.23], [8.81, 11.87, 34.23], [8.44, 9.99, 32.96], [2.96, 11.86, 33.09], [6.46, 10.05, 31.72], [2.67, 9.93, 31.85], [2.29, 8.26, 30.28], [4.51, 10.28, 30.54], [9.09, 11.3, 30.08], [3.61, 13.42, 50.86], [6.88, 11.91, 50.65], [9.25, 13.73, 50.74], [4.98, 11.81, 49.3], [2.67, 0.77, 49.38], [5.28, 13.76, 48.04], [4.65, 0.7, 48.13], [3.3, 13.75, 46.86], [7.21, 13.75, 46.81], [6.86, 11.87, 45.53], [9.18, 13.74, 45.62], [4.9, 11.88, 44.31], [2.69, 0.72, 44.3], [5.27, 13.74, 43.0], [4.65, 0.71, 43.09], [3.31, 13.74, 41.78], [7.22, 13.74, 41.77], [6.86, 11.87, 40.47], [9.18, 13.74, 40.56], [4.9, 11.88, 39.25], [2.69, 0.72, 39.24], [5.27, 13.74, 37.94], [4.65, 0.71, 38.03], [3.31, 13.74, 36.72], [7.22, 13.74, 36.71], [6.86, 11.87, 35.41], [9.18, 13.74, 35.5], [4.92, 11.88, 34.24], [2.71, 0.73, 34.17], [5.34, 13.72, 32.92], [4.68, 0.73, 32.94], [3.34, 13.71, 31.77], [7.28, 13.71, 31.63], [6.89, 11.83, 30.38], [9.31, 13.55, 30.48], [2.98, 0.35, 29.48]], "relaxed_positions_A": [[3.86, 2.85, 7.24], [8.75, 7.6, 7.99], [6.21, 4.16, 7.94], [6.59, 6.55, 6.74], [2.86, 6.51, 9.57], [3.22, 14.59, 9.26], [2.59, 3.72, 9.56], [7.85, 2.61, 9.57], [6.66, 6.5, 11.8], [6.61, 3.72, 11.82], [3.92, 0.0, 11.82], [3.99, 2.81, 11.84], [7.91, 2.81, 14.09], [2.69, 3.72, 14.11], [0.0, 0.0, 14.11], [2.74, 6.5, 14.13], [3.97, 2.77, 16.39], [3.92, 0.0, 16.41], [6.61, 3.72, 16.41], [6.68, 6.53, 16.43], [2.77, 6.53, 18.69], [0.0, 0.0, 18.71], [2.69, 3.72, 18.71], [7.88, 2.77, 18.73], [6.66, 6.5, 20.98], [6.61, 3.72, 21.0], [3.92, 0.0, 21.0], [3.99, 2.81, 21.02], [7.91, 2.81, 23.28], [2.69, 3.72, 23.3], [0.0, 0.0, 23.3], [2.74, 6.5, 23.32], [3.68, 3.13, 25.85], [3.53, 0.51, 25.02], [6.37, 3.62, 25.51], [6.99, 6.4, 25.42], [3.63, 6.58, 27.43], [6.81, 0.54, 28.82], [2.47, 4.79, 29.27], [8.04, 2.61, 27.54], [9.25, 10.29, 7.24], [3.36, 0.16, 7.99], [3.77, 11.6, 7.94], [4.14, 13.99, 6.74], [8.25, 13.95, 9.57], [5.67, 7.15, 9.26], [7.97, 11.16, 9.56], [5.4, 10.05, 9.57], [4.21, 13.94, 11.8], [4.16, 11.16, 11.82], [9.3, 7.44, 11.82], [9.38, 10.25, 11.84], [5.46, 10.25, 14.09], [8.08, 11.16, 14.11], [5.39, 7.44, 14.11], [8.13, 13.94, 14.13], [9.35, 10.22, 16.39], [9.3, 7.44, 16.41], [4.16, 11.16, 16.41], [4.24, 13.97, 16.43], [8.15, 13.97, 18.69], [5.39, 7.44, 18.71], [8.08, 11.16, 18.71], [5.44, 10.22, 18.73], [4.21, 13.94, 20.98], [4.16, 11.16, 21.0], [9.3, 7.44, 21.0], [9.38, 10.25, 21.02], [5.46, 10.25, 23.28], [8.08, 11.16, 23.3], [5.39, 7.44, 23.3], [8.13, 13.94, 23.32], [9.37, 10.33, 25.65], [1.7, 7.56, 25.72], [4.17, 11.24, 25.57], [4.09, 14.04, 25.74], [7.51, 14.62, 27.56], [6.49, 6.83, 28.12], [7.95, 11.75, 27.7], [5.89, 9.72, 27.26], [5.34, 2.26, 50.87], [0.78, 0.74, 50.66], [3.15, 2.56, 50.75], [6.71, 0.64, 49.31], [7.34, 4.49, 49.39], [7.0, 2.59, 48.05], [1.49, 4.42, 48.14], [5.02, 2.58, 46.87], [1.11, 2.58, 46.82], [0.75, 0.71, 45.54], [3.08, 2.57, 45.63], [6.63, 0.71, 44.32], [7.36, 4.43, 44.31], [6.99, 2.57, 43.01], [1.49, 4.43, 43.1], [5.03, 2.57, 41.79], [1.12, 2.57, 41.78], [0.75, 0.71, 40.48], [3.08, 2.57, 40.57], [6.63, 0.71, 39.26], [7.36, 4.43, 39.25], [6.99, 2.57, 37.95], [1.49, 4.43, 38.04], [5.03, 2.57, 36.73], [1.12, 2.57, 36.72], [0.75, 0.71, 35.42], [3.08, 2.57, 35.51], [6.64, 0.71, 34.17], [7.36, 4.44, 34.16], [7.02, 2.58, 32.85], [1.48, 4.47, 32.92], [5.05, 2.58, 31.58], [1.18, 2.53, 31.67], [0.87, 0.59, 30.47], [3.13, 2.42, 30.37], [7.63, 4.4, 29.3], [2.16, 5.98, 50.87], [5.43, 4.46, 50.66], [7.8, 6.28, 50.75], [3.53, 4.36, 49.31], [4.16, 8.21, 49.39], [3.82, 6.31, 48.05], [6.14, 8.14, 48.14], [1.84, 6.3, 46.87], [5.76, 6.31, 46.82], [5.4, 4.43, 45.54], [7.73, 6.29, 45.63], [3.44, 4.43, 44.32], [4.18, 8.15, 44.31], [3.81, 6.29, 43.01], [6.14, 8.15, 43.1], [1.85, 6.29, 41.79], [5.77, 6.29, 41.78], [5.4, 4.43, 40.48], [7.73, 6.29, 40.57], [3.44, 4.43, 39.26], [4.18, 8.15, 39.25], [3.81, 6.29, 37.95], [6.14, 8.15, 38.04], [1.85, 6.29, 36.73], [5.77, 6.29, 36.72], [5.4, 4.43, 35.42], [7.73, 6.29, 35.51], [3.42, 4.45, 34.18], [4.15, 8.16, 34.15], [3.81, 6.28, 32.85], [6.12, 8.15, 32.96], [1.86, 6.38, 31.55], [5.8, 6.24, 31.7], [5.42, 4.44, 30.28], [7.67, 6.45, 30.41], [4.23, 8.6, 28.99], [6.81, 9.7, 50.87], [2.25, 8.18, 50.66], [4.62, 10.0, 50.75], [8.18, 8.09, 49.31], [8.81, 11.93, 49.39], [8.47, 10.03, 48.05], [2.96, 11.86, 48.14], [6.49, 10.02, 46.87], [2.58, 10.03, 46.82], [2.22, 8.15, 45.54], [4.55, 10.01, 45.63], [8.1, 8.15, 44.32], [8.83, 11.87, 44.31], [8.47, 10.01, 43.01], [2.96, 11.87, 43.1], [6.51, 10.01, 41.79], [2.59, 10.01, 41.78], [2.22, 8.15, 40.48], [4.55, 10.01, 40.57], [8.1, 8.15, 39.26], [8.83, 11.87, 39.25], [8.47, 10.01, 37.95], [2.96, 11.87, 38.04], [6.51, 10.01, 36.73], [2.59, 10.01, 36.72], [2.22, 8.15, 35.42], [4.55, 10.01, 35.51], [8.05, 8.16, 34.24], [8.84, 11.85, 34.25], [8.44, 9.98, 32.95], [2.97, 11.83, 33.1], [6.45, 10.08, 31.69], [2.69, 9.92, 31.82], [2.3, 8.27, 30.25], [4.49, 10.31, 30.5], [8.96, 11.24, 30.14], [3.63, 13.42, 50.87], [6.9, 11.9, 50.66], [9.27, 13.72, 50.75], [5.0, 11.81, 49.31], [2.68, 0.77, 49.39], [5.29, 13.76, 48.05], [4.67, 0.69, 48.14], [3.31, 13.74, 46.87], [7.23, 13.75, 46.82], [6.87, 11.87, 45.54], [9.2, 13.73, 45.63], [4.91, 11.87, 44.32], [2.71, 0.71, 44.31], [5.28, 13.73, 43.01], [4.67, 0.71, 43.1], [3.32, 13.73, 41.79], [7.24, 13.73, 41.78], [6.87, 11.87, 40.48], [9.2, 13.73, 40.57], [4.91, 11.87, 39.26], [2.71, 0.71, 39.25], [5.28, 13.73, 37.95], [4.67, 0.71, 38.04], [3.32, 13.73, 36.73], [7.24, 13.73, 36.72], [6.87, 11.87, 35.42], [9.2, 13.73, 35.51], [4.93, 11.87, 34.24], [2.74, 0.71, 34.21], [5.33, 13.73, 32.94], [4.69, 0.72, 32.95], [3.32, 13.7, 31.8], [7.28, 13.69, 31.67], [6.8, 11.89, 30.36], [9.3, 13.47, 30.51], [2.93, 0.3, 29.51]], "largest_force_eV_per_A": 0.075}, "notes_on_the_results": {"warnings": ["PtS's bare levels, and so the dipole, are those of its partly filled plane, and may be far from a real surface's. So may the line-up, where the crystals hardly bond.", "The joined cell has next to no gap in r²SCAN, so the offsets depend on how the states there are filled.", "The joined cell has rearranged, moving an atom of In in AgInTe₂ by 1.8 Å and an atom of Pt in PtS by 1.2 Å, and another search could end elsewhere.", "Alone, the slab of PtS has rearranged, moving an atom of Pt by 1.3 Å. Its bare levels are that slab's, and the work is measured against it."]}, "run_times": ["structure search with the learned potential PET-MAD and D3 (224 atoms): 917 s on 16 vCPUs (AMD EPYC).", "r²SCAN+rVV10 potentials and edges of a bulk crystal in our DFT code, 2 runs (4 to 8 atoms): 6 to 8 s each on 16 vCPUs (AMD EPYC, Intel Xeon).", "HSE06 band edges of a bulk crystal in our DFT code, 2 runs (4 to 8 atoms): 8 to 16 s each on 16 vCPUs (AMD EPYC, Intel Xeon).", "r²SCAN+rVV10 relaxation of a slab in our DFT code, 3 runs (80 to 224 atoms): 239 to 1,153 s each on 16 vCPUs (Intel Xeon).", "r²SCAN+rVV10 single point of a slab in our DFT code (224 atoms): 340 s on 60 vCPUs (Intel Xeon).", "r²SCAN+rVV10 single point of a slab in our DFT code, 2 runs (80 to 144 atoms): 147 to 154 s each on 16 vCPUs (Intel Xeon)."]}